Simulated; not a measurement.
{"formula": "Y3Zn3Sn2", "space_group": "Cmcm", "property": "Bader charges", "method": {"name": "r²SCAN, with Bader's analysis of the density", "program": "our DFT code", "known_error": "In our tests on over 100 crystals, our DFT code's and VASP's mean charges of an element differed by 0.01 e in the median, and by about 0.3 e at most, in perchlorates, where our DFT code's match a calculation with all the electrons."}, "notes": ["Sites are numbered by element in the order of the structure's list, and are given only where an element's atoms differ by 0.05 e or more.", "A Bader charge is not an oxidation state: in a salt it's usually smaller, and in an alloy it also counts how the atoms share the space.", "Our own script averages the atoms' charges, and gives any maximum of the density on a bond between two like atoms of a non-metal or metalloid to those atoms.", "Electrons between the atoms, as in an electride, count as an atom's unless the density has a maximum there.", "The values leave out spin–orbit coupling."], "caution": "The crystal's structure or ground state is in some doubt; see the notes after the results.", "values": {"mean_charges_e": {"Y": 1.53, "Zn": -0.74, "Sn": -1.2}, "charges_of_unlike_sites_e": {"Zn1": -1.25, "Zn2": -0.48}, "mean_basin_volumes_Å3": {"Y": 17.9, "Zn": 22.3, "Sn": 31.1}}, "structure": {"cell": {"a": 4.386, "b": 11.027, "c": 15.106}, "sites": [["Y", "4c", 0, 0.1388, 0.25], ["Y", "8f", 0, 0.4217, 0.1125], ["Zn", "4c", 0, 0.8654, 0.25], ["Zn", "8f", 0, 0.1052, 0.0335], ["Sn", "8f", 0, 0.2905, 0.6051]], "relaxed_in": "r²SCAN", "starting_structure": "a guess, made by putting other elements into a known structure and scaling its cell"}, "ground_state": {"method": "r²SCAN", "program": "our DFT code", "energy_above_hull_meV_per_atom": 77, "magnetic_order": "ferromagnetic", "kind_of_order_is_decided_in_this_method": false}, "notes_on_the_results": {"notes": ["The remaining notes are on the crystal's structure and ground state.", "The crystal's relaxation moved far from the starting structure.", "The magnetic order is undecided, since the lowest states are too close to rank with confidence. DFT often gives a metal weak moments that the real one lacks, so this one's may not be real."]}, "run_times": {"this_property": ["Our DFT code, r²SCAN single point with Bader charges, 2 runs (16 atoms, 288 k-points, spin-polarised): 56 s to 2.3 min each on 16 vCPUs."]}}